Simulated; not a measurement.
{"series": "Light impurities in hexagonal MoC, at C vacancies", "what_changes": "the guest", "about": "These values are gathered from the members' own records, and the series may have further members that aren't given here. A pair of members is compared in the methods that have both. The methods disagree on it if two put it in opposite orders, each by more than any stated margin, and it's otherwise too close to tell if one is within that margin. Signs are counted likewise. A percentage is null where the mean size is within the margin. Agreement between methods doesn't show that they're right.", "quantities": [{"quantity": "the static solution energy from the guest's element, with the removed atom going to its own pure element, in eV", "methods_and_checks": ["Calculated in VASP, in an ideal crystal, at r²SCAN's structures, which began from learned potentials' searches. The other methods are single points. We found no sound measurement for this sort of guest and host, so these values are unchecked."], "members": [{"member": "H", "note": "The guest's element is taken as H₂ gas.", "r²SCAN": 2.03, "r²SCAN+rVV10": 2.06, "PBEsol": 1.93, "RPBE": 2.03}, {"member": "N", "note": "The guest's element is taken as N₂ gas. In the lowest interstitial at least one of the host's atoms has left its own site, which may take a high barrier. The values assume that such an atom stays near, though it may go off altogether and leave the guest with a vacancy. By the quicker settings, the guest in the undisturbed crystal lies about 2.9 eV higher, and would have a higher solution energy, a stronger binding to vacancies and perhaps a lower barrier, by up to that much. Its own record lists a doubt.", "r²SCAN": -1.36, "r²SCAN+rVV10": -1.5, "PBEsol": -1.48, "RPBE": -0.77}, {"member": "F", "note": "The guest's element is taken as F₂ gas.", "r²SCAN": -0.77, "r²SCAN+rVV10": -0.82, "PBEsol": -0.23, "RPBE": 0.07}, {"member": "Cl", "note": "The guest's element is taken as Cl₂ gas. In the lowest interstitial at least one of the host's atoms has left its own site, which may take a high barrier. The values assume that such an atom stays near, though it may go off altogether and leave the guest with a vacancy. By the quicker settings, the guest in the undisturbed crystal lies about 5.3 eV higher, and would have a higher solution energy, a stronger binding to vacancies and perhaps a lower barrier, by up to that much. Its own record lists a doubt.", "r²SCAN": 2.19, "r²SCAN+rVV10": 2.01, "PBEsol": 1.96, "RPBE": 2.74}], "agreement": {"margin": 0.03, "all methods": {"on_each_member's_sign": {"agree": 3, "disagree": 1}, "on_each_pair's_order": {"agree": 5, "disagree": 1}}, "r²SCAN+rVV10 against r²SCAN": {"on_each_member's_sign": {"agree": 4, "disagree": 0}, "on_each_pair's_order": {"agree": 5, "disagree": 1}, "mean_difference": -0.085, "mean_absolute_difference_as_percent_of_the_mean_size": 6.3, "mean_absolute_difference_in_changes_between_members_as_percent_of_their_mean_size": 5.4}, "PBEsol against r²SCAN": {"on_each_member's_sign": {"agree": 4, "disagree": 0}, "on_each_pair's_order": {"agree": 5, "disagree": 0, "too_close_to_tell": 1}, "mean_difference": 0.0225, "mean_absolute_difference_as_percent_of_the_mean_size": 15.6, "mean_absolute_difference_in_changes_between_members_as_percent_of_their_mean_size": 17.3}, "RPBE against r²SCAN": {"on_each_member's_sign": {"agree": 3, "disagree": 1}, "on_each_pair's_order": {"agree": 6, "disagree": 0}, "mean_difference": 0.495, "mean_absolute_difference_as_percent_of_the_mean_size": 31.2, "mean_absolute_difference_in_changes_between_members_as_percent_of_their_mean_size": 19.0}}}, {"quantity": "the static binding energy of an interstitial guest to the vacancy, positive where they attract, in eV", "methods_and_checks": ["Calculated in VASP, in an ideal crystal, at r²SCAN's structures, which began from learned potentials' searches. The other methods are single points. We found no sound measurement for this sort of guest and host, so these values are unchecked."], "members": [{"member": "H", "r²SCAN": 0.58, "r²SCAN+rVV10": 0.6, "PBEsol": 0.62, "RPBE": 0.56}, {"member": "N", "note": "In the lowest interstitial at least one of the host's atoms has left its own site, which may take a high barrier. The values assume that such an atom stays near, though it may go off altogether and leave the guest with a vacancy. By the quicker settings, the guest in the undisturbed crystal lies about 2.9 eV higher, and would have a higher solution energy, a stronger binding to vacancies and perhaps a lower barrier, by up to that much. Its own record lists a doubt.", "r²SCAN": 5.54, "r²SCAN+rVV10": 5.6, "PBEsol": 5.24, "RPBE": 5.17}, {"member": "F", "r²SCAN": 4.81, "r²SCAN+rVV10": 4.87, "PBEsol": 4.6, "RPBE": 4.46}, {"member": "Cl", "note": "In the lowest interstitial at least one of the host's atoms has left its own site, which may take a high barrier. The values assume that such an atom stays near, though it may go off altogether and leave the guest with a vacancy. By the quicker settings, the guest in the undisturbed crystal lies about 5.3 eV higher, and would have a higher solution energy, a stronger binding to vacancies and perhaps a lower barrier, by up to that much. Its own record lists a doubt.", "r²SCAN": 5.95, "r²SCAN+rVV10": 6.02, "PBEsol": 5.68, "RPBE": 5.57}], "agreement": {"margin": 0.03, "all methods": {"on_each_member's_sign": {"agree": 4, "disagree": 0}, "on_each_pair's_order": {"agree": 6, "disagree": 0}}, "r²SCAN+rVV10 against r²SCAN": {"on_each_member's_sign": {"agree": 4, "disagree": 0}, "on_each_pair's_order": {"agree": 6, "disagree": 0}, "mean_difference": 0.0525, "mean_absolute_difference_as_percent_of_the_mean_size": 1.2, "mean_absolute_difference_in_changes_between_members_as_percent_of_their_mean_size": 0.9}, "PBEsol against r²SCAN": {"on_each_member's_sign": {"agree": 4, "disagree": 0}, "on_each_pair's_order": {"agree": 6, "disagree": 0}, "mean_difference": -0.185, "mean_absolute_difference_as_percent_of_the_mean_size": 4.9, "mean_absolute_difference_in_changes_between_members_as_percent_of_their_mean_size": 6.4}, "RPBE against r²SCAN": {"on_each_member's_sign": {"agree": 4, "disagree": 0}, "on_each_pair's_order": {"agree": 6, "disagree": 0}, "mean_difference": -0.28, "mean_absolute_difference_as_percent_of_the_mean_size": 6.6, "mean_absolute_difference_in_changes_between_members_as_percent_of_their_mean_size": 6.5}}}]}